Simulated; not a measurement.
{"material": "P6₃/mmc Ti(10-10) on P-3m1 HfS₂(0001)", "family": "metals on semiconductors and insulators", "design": {"substrate": "HfS2", "film": "Ti", "fit": 1}, "method": "One abrupt interface between two stoichiometric slabs in vacuum, at 0 K, with the film strained to the substrate. Indices are on the axes of each space group's standard setting. Each crystal was relaxed beforehand in r²SCAN+rVV10 in VASP. The learned potential PET-MAD ranked its faces and endings, and with D3 chose the arrangement, and but for magnetic metals and some other magnets set the film's thinning and inner displacements and each slab's far face, which DFT holds as they are. r²SCAN+rVV10 in our DFT code (PAW, 480 eV, dipole correction) relaxed up to 6 Å on each side of the interface, and the same atoms of each slab alone, for up to three pairs of endings. The values are those of the pair with the highest work of separation less the cost of its two cuts, which is the potential's less what the bare slabs gain in DFT. Band edges are those of the unstrained bulk crystals in HSE06, plus any spin–orbit shift from r²SCAN in VASP, lined up by the atoms' potentials in each slab's middle, and followed to the interface along any field there.", "check_against_measurements": {"summary": "The barriers were compared with published measurements on 249 pairs, whatever face was measured and with a pair's two barriers related by its measured gap, and were 0.45 eV off for electrons and 0.53 for holes (root mean square), with the largest misses on wide gaps. Their differences between two substrates under one metal beat predicting none, though for electrons only narrowly without the gaps of over 5 eV, but those between two metals on one substrate didn't: they were 0.44 eV off against 0.38, though 70% of those measured at 0.2 eV or more had the right sign. The works were compared with those of 62 pairs, mostly from liquid drops on ceramics or glass and then raised by 28% (the median by which the solid metals' calculated surface energies exceed their liquids' measured surface tensions), and were 0.76 J/m² too high on average, most of all on nitrides, SiC and diamond, and their differences were worse than predicting none (1.04 against 0.54 J/m²). The dipole is unchecked. Where two metals' barriers were calculated to differ by 0.65 eV or more, the measured difference was typically a third of that, so a ranking of metals is the calculation's, and may not hold in real contacts. The 25 electron barriers that were calculated at 0.6 eV or less, with 1.5 eV or more for holes, were 0.5 eV too low on average. About a fifth of the library was added after this comparison: most of its magnets, ordered alloys and semimetals, every crystal of over 24 atoms, and those with Pr, Nd or a noble gas. Eleven electron barriers with those metals, seven of them Cr's, were then 0.77 eV off, or 0.43 without Cr on BN, which was 2.2 eV too low. Three more were stopped unfinished.", "properties": {"electron barrier": {"bar": "missed, with an error in a change of substrate of 0.63 eV, against a bar of 0.40 and 1.31 for predicting no change", "least_change_taken_as_resolved": "0.65 eV"}, "hole barrier": {"bar": "missed, with an error in a change of substrate of 0.80 eV, against a bar of 0.40 and 1.71 for predicting no change", "least_change_taken_as_resolved": "0.8 eV"}}, "failed": {"a barrier's change between two metals on one substrate": "an error of 0.44 eV, against a bar of 0.40 and 0.38 for predicting no change", "work of separation": "an error in a change of 1.04 J/m², against a bar of 0.45 and 0.54 for predicting no change"}}, "known_limit": "Against measurements of liquid metals on crystals with a gap, this method's works of separation did worse than predicting no change. They are those of ideal, clean faces, and can be many times the measured ones, above all on diamond, SiC and nitrides.", "warnings": ["Nothing tests how far the two crystals would react in time, or whether this interface could be grown. Other faces, endings or oxygen contents can give very different values."], "caution": "Some of these results are doubtful; see the notes after them.", "substrate": {"formula": "HfS2", "space_group": "P-3m1", "lattice_lengths_A": [3.63, 3.63, 5.885], "face": "(0001)", "cells_in_the_ending": 1, "outer_planes_before_relaxing": "S, Hf at 1.4 Å, S at 2.9 Å", "on_the_relaxed_bare_face": "each element's outermost atom lies at a depth of 0.0 Å for S and 1.4 Å for Hf", "hse06_gap_eV": 1.85, "r2scan_rvv10_gap_without_spin_orbit_coupling_eV": 1.33, "spin_orbit_coupling_included": true, "bare_ionisation_energy_eV": 6.81, "bare_electron_affinity_eV": 4.96}, "film": {"formula": "Ti", "space_group": "P6_3/mmc", "lattice_lengths_A": [2.93, 2.93, 4.638], "face": "(10-10)", "cells_in_the_ending": 1, "outer_planes_before_relaxing": "Ti, Ti at 0.8 Å, Ti at 2.5 Å", "note": "The lattice lengths are the unstrained crystal's, and the bare levels the strained film's.", "bare_work_function_eV": 3.8}, "fit": "7 cells of Ti(10-10) on 8 of HfS₂(0001), with [1-211] along [5-4-10], in 91.3 Å² and 166 atoms; the film is strained by +0.1% and −4.1% in the plane and +2.4% along its normal", "values": {"electron_barrier_eV": 0.25, "hole_barrier_eV": 1.6, "work_of_separation_J_per_m2": 2.39, "shortest_distance_across_A": 2.31, "interface_dipole_eV": -1.4}, "standard_errors": {"electron_barrier_eV": 0.2, "hole_barrier_eV": 0.2, "interface_dipole_eV": 0.2}, "definitions": {"electron_barrier_eV": "The substrate's conduction edge less the Fermi level.", "hole_barrier_eV": "The Fermi level less the substrate's valence edge.", "work_of_separation_J_per_m2": "The energy to part the interface into two relaxed slabs, with the film still strained.", "shortest_distance_across_A": "The shortest distance between an atom of the substrate and one of the film.", "interface_dipole_eV": "How far joining raises the film's levels against the substrate's, from where a common vacuum level puts them.", "standard_errors": "Rough allowances for tied endings, a field in a slab, charge in r²SCAN's bands or a semimetal's gap on the k-mesh. They aren't statistical, and leave out the method's own error."}, "search": ["the learned potential PET-MAD, with D3's dispersion, relaxed 32 placings, and has a work of separation of 2.67 J/m² for this one", "HfS₂ ends, before relaxing and in one cell of its face, in S, Hf at 1.4 Å, S at 2.9 Å", "Ti ends, before relaxing and in one cell of its face, in Ti, Ti at 0.8 Å, Ti at 2.5 Å"], "other_endings": [], "bonding": "shortest distance across 2.31 Å (Ti–S, the film's atom first); contacts within 1.17 times their covalent radii and 0.7 Å of both atoms' shortest: Ti–S 32.9 per nm² at 2.31–2.85 Å, Ti–Hf 4.4 per nm² at 3.01–3.07 Å", "structure": {"cell_A": [[-1.815, 9.431, 0.0], [-9.075, -3.144, 0.0], [0.0, 0.0, 48.0]], "symbols": "S Hf S S Hf S S Hf S S Hf S S Hf S S Hf S S Hf S S Hf S S Hf S S Hf S S Hf S S Hf S S Hf S S Hf S S Hf S S Hf S S Hf S S Hf S S Hf S S Hf S S Hf S S Hf S S Hf S S Hf S S Hf S S Hf S S Hf S S Hf S S Hf S S Hf S S Hf S S Hf S Ti Ti Ti Ti Ti Ti Ti Ti Ti Ti Ti Ti Ti Ti Ti Ti Ti Ti Ti Ti Ti Ti Ti Ti Ti Ti Ti Ti Ti Ti Ti Ti Ti Ti Ti Ti Ti Ti Ti Ti Ti Ti Ti Ti Ti Ti Ti Ti Ti Ti Ti Ti Ti Ti Ti Ti Ti Ti Ti Ti Ti Ti Ti Ti Ti Ti Ti Ti Ti Ti", "substrate_atoms": 96, "positions_from_the_learned_potential_A": [[-5.45, 1.04, 7.44], [-7.27, -0.01, 8.88], [-7.26, 2.09, 10.31], [-5.44, 1.05, 13.32], [-7.26, -0.0, 14.76], [-7.26, 2.1, 16.19], [-5.44, 1.05, 19.21], [-7.26, -0.0, 20.64], [-7.26, 2.1, 22.08], [-5.31, 1.12, 25.08], [-7.07, 0.03, 26.42], [-7.39, 2.03, 28.02], [-7.26, 4.18, 7.44], [-9.08, 3.13, 8.88], [-9.08, 5.23, 10.31], [-7.26, 4.19, 13.32], [-9.07, 3.14, 14.76], [-9.07, 5.24, 16.19], [-7.26, 4.19, 19.21], [-9.07, 3.14, 20.64], [-9.07, 5.24, 22.08], [-7.04, 4.24, 25.14], [-8.99, 3.18, 26.14], [-9.25, 5.15, 27.87], [-1.82, 1.04, 7.44], [-3.64, -0.01, 8.88], [-3.63, 2.09, 10.31], [-1.81, 1.05, 13.32], [-3.63, -0.0, 14.76], [-3.63, 2.1, 16.19], [-1.81, 1.05, 19.21], [-3.63, -0.0, 20.64], [-3.63, 2.1, 22.08], [-1.94, 0.96, 24.97], [-3.67, 0.02, 26.71], [-3.27, 2.22, 28.11], [-3.63, 4.18, 7.44], [-5.45, 3.13, 8.88], [-5.45, 5.23, 10.31], [-3.63, 4.19, 13.32], [-5.44, 3.14, 14.76], [-5.44, 5.24, 16.19], [-3.63, 4.19, 19.21], [-5.44, 3.14, 20.64], [-5.44, 5.24, 22.08], [-3.76, 4.24, 25.06], [-5.35, 3.04, 26.69], [-5.43, 5.39, 28.24], [-5.45, 7.33, 7.44], [-7.27, 6.27, 8.88], [-5.45, -1.06, 10.31], [-5.44, 7.33, 13.32], [-7.26, 6.29, 14.76], [-5.44, -1.05, 16.19], [-5.44, 7.33, 19.21], [-7.26, 6.29, 20.64], [-5.44, -1.05, 22.08], [-5.49, 7.45, 25.09], [-7.2, 6.37, 26.51], [-5.68, -1.18, 28.22], [-7.26, -2.1, 7.44], [-1.82, 9.42, 8.88], [-9.08, -1.06, 10.31], [-7.26, -2.1, 13.32], [0.0, 0.0, 14.76], [-9.07, -1.05, 16.19], [-7.26, -2.1, 19.21], [0.0, 0.0, 20.64], [-9.07, -1.05, 22.08], [-7.19, -2.11, 25.03], [-0.05, 0.01, 26.25], [-9.17, -0.96, 27.59], [-9.08, 1.04, 7.44], [-1.82, 3.13, 8.88], [-1.82, 5.23, 10.31], [-9.07, 1.05, 13.32], [-1.81, 3.14, 14.76], [-1.81, 5.24, 16.19], [-9.07, 1.05, 19.21], [-1.81, 3.14, 20.64], [-1.81, 5.24, 22.08], [-8.92, 1.06, 24.88], [-1.79, 3.17, 26.06], [-1.68, 5.26, 27.67], [-1.82, 7.33, 7.44], [-3.64, 6.27, 8.88], [-3.63, 8.38, 10.31], [-1.81, 7.33, 13.32], [-3.63, 6.29, 14.76], [-3.63, 8.38, 16.19], [-1.81, 7.33, 19.21], [-3.63, 6.29, 20.64], [-3.63, 8.38, 22.08], [-1.86, 7.33, 24.94], [-3.74, 6.35, 26.42], [-3.4, 8.37, 28.07], [-5.73, 5.73, 40.56], [-8.45, 5.5, 39.62], [-6.64, 6.86, 38.09], [-9.36, 6.63, 37.09], [-5.73, 5.74, 35.51], [-8.45, 5.51, 34.52], [-6.64, 6.85, 32.92], [-9.31, 6.6, 31.94], [-5.47, 5.57, 30.81], [-7.73, 5.96, 29.52], [-2.1, 8.42, 40.56], [-4.82, 8.19, 39.62], [-1.2, 0.12, 38.09], [-3.92, -0.11, 37.09], [-2.1, 8.44, 35.51], [-4.82, 8.2, 34.52], [-1.17, 0.14, 32.85], [-3.79, 0.09, 31.94], [-1.8, 8.38, 30.05], [-5.36, 7.81, 29.32], [-3.92, 3.48, 40.56], [-6.63, 3.25, 39.62], [-4.83, 4.61, 38.09], [-7.55, 4.38, 37.09], [-3.92, 3.5, 35.51], [-6.64, 3.26, 34.52], [-4.77, 4.6, 33.01], [-7.74, 4.22, 31.79], [-3.67, 3.17, 30.45], [-6.36, 3.51, 29.58], [-9.36, 3.03, 40.56], [-3.0, 5.95, 39.62], [-10.27, 4.16, 38.09], [-3.92, 7.08, 37.09], [-9.36, 3.05, 35.51], [-3.01, 5.96, 34.52], [-10.33, 4.2, 32.88], [-3.87, 7.27, 31.89], [-9.28, 3.19, 29.43], [-3.14, 5.99, 29.38], [-2.1, 1.24, 40.56], [-4.82, 1.01, 39.62], [-3.01, 2.37, 38.09], [-5.73, 2.14, 37.09], [-2.1, 1.25, 35.51], [-4.82, 1.02, 34.52], [-2.95, 2.46, 32.95], [-5.7, 2.11, 31.92], [-2.07, 0.8, 29.9], [-5.26, 1.03, 29.09], [-7.55, 0.79, 40.56], [-1.19, 3.7, 39.62], [-8.46, 1.92, 38.09], [-2.1, 4.83, 37.09], [-7.55, 0.8, 35.51], [-1.19, 3.71, 34.52], [-8.5, 1.85, 33.02], [-1.91, 5.0, 31.64], [-7.82, 1.16, 30.49], [-1.26, 3.52, 29.29], [-5.73, -1.46, 40.56], [-8.45, -1.69, 39.62], [-6.64, -0.33, 38.09], [-9.36, -0.56, 37.09], [-5.73, -1.44, 35.51], [-8.45, -1.68, 34.52], [-6.76, -0.33, 33.02], [-9.48, -0.66, 31.72], [-5.75, -1.05, 30.78], [-7.95, -1.46, 29.46]], "relaxed_positions_A": [[-5.45, 1.04, 7.44], [-7.27, -0.01, 8.88], [-7.26, 2.09, 10.31], [-5.44, 1.05, 13.32], [-7.26, 0.0, 14.76], [-7.26, 2.1, 16.19], [-5.44, 1.05, 19.21], [-7.26, 0.0, 20.64], [-7.26, 2.1, 22.08], [-5.33, 1.14, 25.16], [-7.04, 0.01, 26.5], [-7.42, 1.98, 28.11], [-7.26, 4.18, 7.44], [-9.08, 3.13, 8.88], [-9.08, 5.23, 10.31], [-7.26, 4.19, 13.32], [-9.07, 3.14, 14.76], [-9.07, 5.24, 16.19], [-7.26, 4.19, 19.21], [-9.07, 3.14, 20.64], [-9.07, 5.24, 22.08], [-7.07, 4.26, 25.2], [-8.93, 3.13, 26.25], [-9.31, 5.12, 27.96], [-1.82, 1.04, 7.44], [-3.64, -0.01, 8.88], [-3.63, 2.09, 10.31], [-1.81, 1.05, 13.32], [-3.63, 0.0, 14.76], [-3.63, 2.1, 16.19], [-1.81, 1.05, 19.21], [-3.63, 0.0, 20.64], [-3.63, 2.1, 22.08], [-1.96, 0.97, 25.03], [-3.7, -0.01, 26.77], [-3.3, 2.24, 28.21], [-3.63, 4.18, 7.44], [-5.45, 3.13, 8.88], [-5.45, 5.23, 10.31], [-3.63, 4.19, 13.32], [-5.44, 3.14, 14.76], [-5.44, 5.24, 16.19], [-3.63, 4.19, 19.21], [-5.44, 3.14, 20.64], [-5.44, 5.24, 22.08], [-3.77, 4.28, 25.14], [-5.38, 3.07, 26.77], [-5.44, 5.35, 28.31], [-5.45, 7.33, 7.44], [-7.27, 6.27, 8.88], [-5.45, -1.06, 10.31], [-5.44, 7.33, 13.32], [-7.26, 6.29, 14.76], [-5.44, -1.05, 16.19], [-5.44, 7.33, 19.21], [-7.26, 6.29, 20.64], [-5.44, -1.05, 22.08], [-5.46, 7.47, 25.09], [-7.14, 6.42, 26.56], [-5.68, -1.21, 28.28], [-7.26, -2.1, 7.44], [-1.82, 9.42, 8.88], [-9.08, -1.06, 10.31], [-7.26, -2.1, 13.32], [0.0, 0.0, 14.76], [-9.07, -1.05, 16.19], [-7.26, -2.1, 19.21], [0.0, 0.0, 20.64], [-9.07, -1.05, 22.08], [-7.19, -2.11, 25.1], [-0.05, -0.03, 26.25], [-9.15, -0.98, 27.63], [-9.08, 1.04, 7.44], [-1.82, 3.13, 8.88], [-1.82, 5.23, 10.31], [-9.07, 1.05, 13.32], [-1.81, 3.14, 14.76], [-1.81, 5.24, 16.19], [-9.07, 1.05, 19.21], [-1.81, 3.14, 20.64], [-1.81, 5.24, 22.08], [-8.97, 1.03, 24.96], [-1.87, 3.15, 26.17], [-1.71, 5.27, 27.76], [-1.82, 7.33, 7.44], [-3.64, 6.27, 8.88], [-3.63, 8.38, 10.31], [-1.81, 7.33, 13.32], [-3.63, 6.29, 14.76], [-3.63, 8.38, 16.19], [-1.81, 7.33, 19.21], [-3.63, 6.29, 20.64], [-3.63, 8.38, 22.08], [-1.85, 7.26, 25.02], [-3.79, 6.39, 26.55], [-3.36, 8.49, 28.14], [-5.71, 5.76, 40.68], [-8.43, 5.53, 39.74], [-6.62, 6.89, 38.21], [-9.34, 6.66, 37.22], [-5.71, 5.78, 35.63], [-8.44, 5.54, 34.64], [-6.63, 6.87, 33.07], [-9.3, 6.63, 32.01], [-5.54, 5.62, 30.88], [-7.77, 5.93, 29.54], [-2.08, 8.45, 40.68], [-4.8, 8.22, 39.74], [-1.18, 0.15, 38.21], [-3.9, -0.08, 37.22], [-2.08, 8.47, 35.63], [-4.81, 8.24, 34.64], [-1.13, 0.15, 32.98], [-3.8, 0.06, 32.2], [-1.8, 8.37, 30.25], [-5.34, 7.7, 29.24], [-3.9, 3.51, 40.68], [-6.62, 3.28, 39.74], [-4.81, 4.64, 38.21], [-7.53, 4.41, 37.22], [-3.9, 3.53, 35.63], [-6.62, 3.3, 34.64], [-4.72, 4.62, 33.08], [-7.79, 4.2, 31.87], [-3.68, 3.14, 30.59], [-6.39, 3.5, 29.63], [-9.34, 3.06, 40.68], [-2.99, 5.98, 39.74], [-10.25, 4.2, 38.21], [-3.9, 7.11, 37.22], [-9.34, 3.08, 35.63], [-2.99, 5.99, 34.64], [-10.31, 4.21, 32.98], [-3.92, 7.25, 32.04], [-9.32, 3.14, 29.54], [-3.14, 5.99, 29.49], [-2.08, 1.27, 40.68], [-4.8, 1.04, 39.74], [-2.99, 2.4, 38.21], [-5.71, 2.17, 37.22], [-2.08, 1.28, 35.63], [-4.81, 1.05, 34.64], [-2.96, 2.49, 33.1], [-5.7, 2.13, 32.0], [-2.25, 0.71, 29.97], [-5.3, 1.02, 29.18], [-7.53, 0.82, 40.68], [-1.17, 3.73, 39.74], [-8.44, 1.95, 38.21], [-2.08, 4.86, 37.22], [-7.53, 0.84, 35.63], [-1.18, 3.75, 34.64], [-8.46, 1.86, 33.11], [-1.9, 5.01, 31.7], [-7.83, 1.09, 30.61], [-1.29, 3.49, 29.33], [-5.71, -1.43, 40.68], [-8.43, -1.66, 39.74], [-6.62, -0.3, 38.21], [-9.34, -0.53, 37.22], [-5.71, -1.41, 35.63], [-8.44, -1.64, 34.64], [-6.75, -0.3, 33.03], [-9.58, -0.67, 31.75], [-5.59, -1.11, 30.8], [-7.95, -1.48, 29.54]], "largest_force_eV_per_A": 0.061}, "notes_on_the_results": {"warnings": ["The Fermi level has reached r²SCAN's own conduction band, whose carriers hold it back, so the barriers are less sure. The edges are read just behind the relaxed atoms."]}, "run_times": ["structure search with the learned potential PET-MAD and D3 (166 atoms): 364 s on 16 vCPUs (AMD EPYC).", "r²SCAN+rVV10 potentials and edges of a bulk crystal in our DFT code (3 atoms): 5 s on 16 vCPUs (AMD EPYC).", "HSE06 band edges of a bulk crystal in our DFT code (3 atoms): 8 s on 16 vCPUs (AMD EPYC).", "r²SCAN+rVV10 relaxation of a slab in our DFT code, 3 runs (70 to 166 atoms): 21 to 1,335 s each on 16 vCPUs (AMD EPYC).", "r²SCAN+rVV10 single point of a slab in our DFT code (166 atoms): 564 s on 60 vCPUs (AMD EPYC).", "r²SCAN+rVV10 single point of a slab in our DFT code, 2 runs (70 to 96 atoms): 100 to 141 s each on 16 vCPUs (AMD EPYC)."]}